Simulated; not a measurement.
{"formula": "Al2SbTe4", "space_group": "P4/nnc", "property": "orbital make-up of the electronic states", "method": {"name": "r²SCAN+rVV10, with Löwdin's projections of the states", "program": "our DFT code", "known_error": "In our tests on 61 crystals, our DFT code and VASP agreed within 0.05 eV on a centre and 1 point on a share nine times in ten, but another choice of orbitals often changes a share by 10 to 60% of itself, and typically moves a centre by 0.1 eV, or by 0.3 for an early metal's d and 0.7 for a metal's p."}, "notes": ["Our DFT code projects the states on free atoms' orbitals, made orthogonal by Löwdin's method, and our own script averages over energy, so counts and shares are approximate.", "A shell's centre is the mean energy of the middle 80% of its filled states, over all its element's atoms, and its marks are the means around their 10% and 90% points. Its count includes its share of the bonds, so a formally empty shell has one too.", "Energies are from the valence-band top, and states are counted down to −17 eV. A shell may have gaps between its marks, so its centre is a mean and needn't be a level. Weight in a distant band can pull a mark far out, and the centre too.", "The shares of the highest filled and the lowest empty state are means over any states that are degenerate with them. Those within 0.3 eV can differ, since a flatter band nearby can outweigh that state.", "The rest of the states lies in shells that aren't named, such as most elements' outer s, or in no orbital, as between the atoms.", "These states are calculated without spin–orbit coupling, which would split Sb 5p and Te 5p.", "The remaining notes are on the crystal's structure and ground state.", "The gap in r²SCAN+rVV10 is typically 20 to 30% too narrow, by our tests.", "With spin–orbit coupling a gap in r²SCAN+rVV10 is usually too narrow, so it needn't be nearer the real one than the gap without."], "caution": "The crystal's structure or ground state is in some doubt; see the notes after the results.", "structure": {"origin_choice": 2, "cell": {"a": 8.251, "c": 13.452}, "sites": [["Al", "4c", 0.25, 0.75, 0.75], ["Al", "4d", 0.25, 0.75, 0], ["Sb", "4e", 0.25, 0.25, 0.1367], ["Te", "16k", 0.0709, 0.5815, 0.1259]], "relaxed_in": "r²SCAN+rVV10", "starting_structure": "a guess, made by putting other elements into another crystal's structure, and relaxing or resizing it with learned potentials"}, "values": {"filled_shells": {"Al 3p": {"electrons_per_atom": 1.8, "centre_eV": null, "lower_mark_eV": null, "upper_mark_eV": -1.4}, "Sb 5s": {"electrons_per_atom": 1.9, "centre_eV": -8.48, "lower_mark_eV": -11.5, "upper_mark_eV": -2.3}, "Sb 5p": {"electrons_per_atom": 2.8, "centre_eV": -2.9, "lower_mark_eV": null, "upper_mark_eV": -1.2}, "Te 5s": {"electrons_per_atom": 1.7, "centre_eV": -10.75, "lower_mark_eV": -11.9, "upper_mark_eV": -5.7}, "Te 5p": {"electrons_per_atom": 4.3, "centre_eV": -2.33, "lower_mark_eV": -4.9, "upper_mark_eV": -0.6}}, "shares_within_0.3_eV_of_the_valence_band_top_percent": {"Te 5p": 81, "Sb 5s": 8, "Sb 5p": 5, "Al 3p": 3, "Te 5s": 1, "the rest": 2}, "shares_within_0.3_eV_of_the_conduction_band_bottom_percent": {"Sb 5p": 53, "Te 5p": 22, "Al 3p": 10, "Te 5s": 4, "Sb 5s": 1, "the rest": 10}, "shares_of_the_highest_filled_state_percent": {"Te 5p": 89, "Sb 5s": 5, "Sb 5p": 2, "Al 3p": 2, "the rest": 2}, "shares_of_the_lowest_empty_state_percent": {"Sb 5p": 41, "Te 5p": 27, "Al 3p": 14, "Te 5s": 7, "the rest": 11}}, "ground_state": {"method": "r²SCAN+rVV10", "program": "our DFT code", "energy_above_hull_meV_per_atom": 0, "magnetic_order": "none"}, "notes_on_the_results": {"notes": ["Part of Al 3p lies far down, among the s bands, which pull its lower mark down to −11.3 eV, and can pull its centre too, which comes out at −5.02 eV, so neither is given as a value.", "Part of Sb 5p lies far down, among the s bands, which pull its lower mark down to −7.1 eV, so that isn't given as a value.", "The remaining notes are on the crystal's structure and ground state.", "The ground state's band edges weren't searched for again with spin–orbit coupling, so its gap with that may be too wide."]}, "run_times": {"this_property": ["Our DFT code, r²SCAN+rVV10 single point with density of states (28 atoms, 3×3×3 k-mesh, 245-point k-mesh for the density of states): 60 s on 16 vCPUs (AMD EPYC)."]}}